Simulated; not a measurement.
{"material": "Pm-3m ScRh₃(100) on Fm-3m MgO(100)", "family": "metals on semiconductors and insulators", "design": {"substrate": "MgO", "film": "ScRh3", "fit": 1}, "method": "One abrupt interface between two stoichiometric slabs in vacuum, at 0 K, with the film strained to the substrate. Indices are on the axes of each space group's standard setting. Each crystal was relaxed beforehand in r²SCAN+rVV10 in VASP. The learned potential PET-MAD ranked its faces and endings, and with D3 chose the arrangement, and but for magnetic metals and some other magnets set the film's thinning and inner displacements and each slab's far face, which DFT holds as they are. r²SCAN+rVV10 in our DFT code (PAW, 480 eV, dipole correction) relaxed up to 6 Å on each side of the interface, and the same atoms of each slab alone, for up to three pairs of endings. The values are those of the pair with the highest work of separation less the cost of its two cuts, which is the potential's less what the bare slabs gain in DFT. Band edges are those of the unstrained bulk crystals in HSE06, plus any spin–orbit shift from r²SCAN in VASP, lined up by the atoms' potentials in each slab's middle, and followed to the interface along any field there.", "check_against_measurements": {"summary": "The barriers were compared with published measurements on 249 pairs, whatever face was measured and with a pair's two barriers related by its measured gap, and were 0.45 eV off for electrons and 0.53 for holes (root mean square), with the largest misses on wide gaps. Their differences between two substrates under one metal beat predicting none, though for electrons only narrowly without the gaps of over 5 eV, but those between two metals on one substrate didn't: they were 0.44 eV off against 0.38, though 70% of those measured at 0.2 eV or more had the right sign. The works were compared with those of 62 pairs, mostly from liquid drops on ceramics or glass and then raised by 28% (the median by which the solid metals' calculated surface energies exceed their liquids' measured surface tensions), and were 0.76 J/m² too high on average, most of all on nitrides, SiC and diamond, and their differences were worse than predicting none (1.04 against 0.54 J/m²). The dipole is unchecked. Where two metals' barriers were calculated to differ by 0.65 eV or more, the measured difference was typically a third of that, so a ranking of metals is the calculation's, and may not hold in real contacts. The 25 electron barriers that were calculated at 0.6 eV or less, with 1.5 eV or more for holes, were 0.5 eV too low on average. About a fifth of the library was added after this comparison: most of its magnets, ordered alloys and semimetals, every crystal of over 24 atoms, and those with Pr, Nd or a noble gas. Eleven electron barriers with those metals, seven of them Cr's, were then 0.77 eV off, or 0.43 without Cr on BN, which was 2.2 eV too low. Three more were stopped unfinished.", "properties": {"electron barrier": {"bar": "missed, with an error in a change of substrate of 0.63 eV, against a bar of 0.40 and 1.31 for predicting no change", "least_change_taken_as_resolved": "0.65 eV"}, "hole barrier": {"bar": "missed, with an error in a change of substrate of 0.80 eV, against a bar of 0.40 and 1.71 for predicting no change", "least_change_taken_as_resolved": "0.8 eV"}}, "failed": {"a barrier's change between two metals on one substrate": "an error of 0.44 eV, against a bar of 0.40 and 0.38 for predicting no change", "work of separation": "an error in a change of 1.04 J/m², against a bar of 0.45 and 0.54 for predicting no change"}}, "known_limit": "Against measurements of liquid metals on crystals with a gap, this method's works of separation did worse than predicting no change. They are those of ideal, clean faces, and can be many times the measured ones, above all on diamond, SiC and nitrides. Our DFT code often warns that a k-mesh, which is shifted off Γ, lacks the crystal's symmetry. For 107 bulk crystals with that warning, the HSE06 gaps were within 0.1 eV of VASP's. Its effect on the slabs is untested.", "warnings": ["Nothing tests how far the two crystals would react in time, or whether this interface could be grown. Other faces, endings or oxygen contents can give very different values."], "substrate": {"formula": "MgO", "space_group": "Fm-3m", "lattice_lengths_A": [4.185, 4.185, 4.185], "face": "(100)", "cells_in_the_ending": 1, "outer_planes_before_relaxing": "MgO, MgO at 2.1 Å", "on_the_relaxed_bare_face": "each element's outermost atom lies at a depth of 0.0 Å for O and 0.0 Å for Mg", "hse06_gap_eV": 6.69, "r2scan_rvv10_gap_without_spin_orbit_coupling_eV": 5.78, "spin_orbit_coupling_included": false, "bare_ionisation_energy_eV": 6.3, "bare_electron_affinity_eV": -0.39}, "film": {"formula": "ScRh3", "space_group": "Pm-3m", "lattice_lengths_A": [3.891, 3.891, 3.891], "face": "(100)", "cells_in_the_ending": 1, "outer_planes_before_relaxing": "Rh₂, ScRh at 1.9 Å", "on_the_relaxed_bare_face": "each element's outermost atom lies at a depth of 0.0 Å for Rh and 1.8 Å for Sc", "note": "The lattice lengths are the unstrained crystal's, and the bare levels the strained film's.", "bare_work_function_eV": 4.95}, "fit": "5 cells of ScRh₃(100) on 9 of MgO(100), with [02-1] along [011], in 78.8 Å² and 222 atoms; the film is strained by +2.0% and +2.0% in the plane and −2.3% along its normal", "values": {"electron_barrier_eV": 3.52, "hole_barrier_eV": 3.17, "work_of_separation_J_per_m2": 1.11, "shortest_distance_across_A": 2.32, "interface_dipole_eV": 1.82}, "standard_errors": {}, "definitions": {"electron_barrier_eV": "The substrate's conduction edge less the Fermi level.", "hole_barrier_eV": "The Fermi level less the substrate's valence edge.", "work_of_separation_J_per_m2": "The energy to part the interface into two relaxed slabs, with the film still strained.", "shortest_distance_across_A": "The shortest distance between an atom of the substrate and one of the film.", "interface_dipole_eV": "How far joining raises the film's levels against the substrate's, from where a common vacuum level puts them."}, "search": ["the learned potential PET-MAD, with D3's dispersion, relaxed 32 placings of 2 pairs of endings, and has a work of separation of 1.35 J/m² for this one", "MgO ends, before relaxing and in one cell of its face, in MgO, MgO at 2.1 Å", "ScRh₃ ends, before relaxing and in one cell of its face, in Rh₂, ScRh at 1.9 Å"], "other_endings": ["in the same DFT with ScRh₃ ending in ScRh, Rh₂ at 1.9 Å, which ranks 0.13 J/m² behind: electron barrier 2.72 eV, hole barrier 3.97 eV, dipole +2.11 eV and work of separation 0.98 J/m², with a bare work function of 4.44 eV for ScRh₃ and Sc–O nearest across (its joined cell's furthest atom, of Rh, moved 0.72 Å)"], "bonding": "shortest distance across 2.32 Å (Rh–O, the film's atom first); contacts within 1.17 times their covalent radii and 0.7 Å of both atoms' shortest: Rh–O 5.1 per nm² at 2.32–2.33 Å, Rh–Mg 15.2 per nm² at 2.72–2.88 Å", "structure": {"cell_A": [[8.877, 0.0, 0.0], [0.0, 8.877, 0.0], [0.0, 0.0, 43.2]], "symbols": "Mg O Mg O Mg O Mg O Mg O Mg O Mg O Mg O Mg O Mg O Mg O Mg O Mg O Mg O Mg O Mg O Mg O Mg O Mg O Mg O Mg O Mg O Mg O Mg O Mg O Mg O Mg O Mg O Mg O Mg O Mg O Mg O Mg O Mg O Mg O Mg O Mg O Mg O Mg O Mg O Mg O Mg O Mg O Mg O Mg O Mg O Mg O Mg O Mg O Mg O Mg O Mg O Mg O Mg O Mg O Mg O Mg O Mg O Mg O Mg O Mg O Mg O Mg O Mg O Mg O Mg O Mg O Mg O Mg O Mg O Mg O Mg O Mg O Mg O Mg O Mg O Mg O Mg O Mg O Mg O Mg O Sc Rh Rh Rh Sc Rh Rh Rh Sc Rh Rh Rh Sc Rh Rh Rh Sc Rh Rh Rh Sc Rh Rh Rh Sc Rh Rh Rh Sc Rh Rh Rh Sc Rh Rh Rh Sc Rh Rh Rh Sc Rh Rh Rh Sc Rh Rh Rh Sc Rh Rh Rh Sc Rh Rh Rh Sc Rh Rh Rh", "substrate_atoms": 162, "positions_from_the_learned_potential_A": [[8.87, 8.88, 7.31], [1.48, 1.48, 7.3], [1.48, 1.48, 9.4], [8.87, 8.88, 9.42], [2.96, 2.96, 11.49], [1.48, 1.48, 11.51], [1.48, 1.48, 13.59], [0.0, 2.96, 13.59], [0.0, 0.0, 15.69], [1.48, 1.48, 15.69], [1.48, 1.48, 17.78], [2.96, 0.0, 17.78], [8.87, 0.0, 19.88], [1.48, 1.48, 19.85], [1.48, 1.48, 21.97], [8.86, 0.01, 21.93], [8.87, 8.82, 24.07], [1.47, 1.47, 24.0], [8.87, 2.96, 7.31], [1.48, 4.44, 7.3], [1.48, 4.44, 9.4], [8.87, 2.96, 9.42], [2.96, 5.92, 11.49], [1.48, 4.44, 11.51], [1.48, 4.44, 13.59], [0.0, 5.92, 13.59], [0.0, 2.96, 15.69], [1.48, 4.44, 15.69], [1.48, 4.44, 17.78], [2.96, 2.96, 17.78], [8.87, 2.96, 19.89], [1.48, 4.43, 19.85], [1.49, 4.43, 21.97], [8.86, 2.95, 21.96], [0.03, 2.91, 24.13], [1.5, 4.44, 24.0], [8.87, 5.92, 7.31], [1.48, 7.4, 7.3], [1.48, 7.4, 9.4], [8.87, 5.92, 9.42], [2.96, 8.88, 11.49], [1.48, 7.4, 11.51], [1.48, 7.4, 13.59], [0.0, 8.88, 13.59], [0.0, 5.92, 15.69], [1.48, 7.4, 15.69], [1.48, 7.4, 17.78], [2.96, 5.92, 17.78], [8.87, 5.91, 19.88], [1.48, 7.4, 19.85], [1.48, 7.4, 21.95], [8.87, 5.9, 21.94], [0.06, 5.91, 24.07], [1.48, 7.4, 23.95], [2.96, 8.88, 7.31], [4.44, 1.48, 7.3], [4.44, 1.48, 9.4], [2.96, 8.88, 9.42], [5.92, 2.96, 11.49], [4.44, 1.48, 11.51], [4.44, 1.48, 13.59], [2.96, 2.96, 13.59], [2.96, 0.0, 15.69], [4.44, 1.48, 15.69], [4.44, 1.48, 17.78], [5.92, 8.88, 17.78], [2.96, 0.01, 19.88], [4.44, 1.49, 19.86], [4.43, 1.49, 21.99], [2.97, 0.02, 21.93], [2.91, 0.01, 24.07], [4.41, 1.51, 24.11], [2.96, 2.96, 7.31], [4.44, 4.44, 7.3], [4.44, 4.44, 9.4], [2.96, 2.96, 9.42], [5.92, 5.92, 11.49], [4.44, 4.44, 11.51], [4.44, 4.44, 13.59], [2.96, 5.92, 13.59], [2.96, 2.96, 15.69], [4.44, 4.44, 15.69], [4.44, 4.44, 17.78], [5.92, 2.96, 17.78], [2.96, 2.96, 19.89], [4.45, 4.44, 19.86], [4.45, 4.45, 21.99], [2.98, 2.97, 21.96], [2.93, 3.0, 24.12], [4.47, 4.47, 24.12], [2.96, 5.92, 7.31], [4.44, 7.4, 7.3], [4.44, 7.4, 9.4], [2.96, 5.92, 9.42], [5.92, 8.88, 11.49], [4.44, 7.4, 11.51], [4.44, 7.4, 13.59], [2.96, 8.88, 13.59], [2.96, 5.92, 15.69], [4.44, 7.4, 15.69], [4.44, 7.4, 17.78], [5.92, 5.92, 17.78], [2.97, 5.92, 19.88], [4.44, 7.4, 19.85], [4.44, 7.4, 21.97], [2.98, 5.91, 21.93], [2.97, 5.97, 24.07], [4.44, 7.42, 24.0], [5.92, 8.88, 7.31], [7.4, 1.48, 7.3], [7.4, 1.48, 9.4], [5.92, 8.88, 9.42], [8.88, 2.96, 11.49], [7.4, 1.48, 11.51], [7.4, 1.48, 13.59], [5.92, 2.96, 13.59], [5.92, 0.0, 15.69], [7.4, 1.48, 15.69], [7.4, 1.48, 17.78], [8.88, 0.0, 17.78], [5.92, 0.0, 19.89], [7.39, 1.48, 19.86], [7.39, 1.47, 21.99], [5.91, 0.02, 21.96], [5.88, 8.85, 24.12], [7.37, 1.45, 24.11], [5.92, 2.96, 7.31], [7.4, 4.44, 7.3], [7.4, 4.44, 9.4], [5.92, 2.96, 9.42], [8.88, 5.92, 11.49], [7.4, 4.44, 11.51], [7.4, 4.44, 13.59], [5.92, 5.92, 13.59], [5.92, 2.96, 15.69], [7.4, 4.44, 15.69], [7.4, 4.44, 17.78], [8.88, 2.96, 17.78], [5.92, 2.96, 19.89], [7.4, 4.43, 19.85], [7.41, 4.43, 21.99], [5.92, 2.96, 21.99], [5.92, 2.96, 24.19], [7.43, 4.41, 24.11], [5.92, 5.92, 7.31], [7.4, 7.4, 7.3], [7.4, 7.4, 9.4], [5.92, 5.92, 9.42], [8.88, 8.88, 11.49], [7.4, 7.4, 11.51], [7.4, 7.4, 13.59], [5.92, 8.88, 13.59], [5.92, 5.92, 15.69], [7.4, 7.4, 15.69], [7.4, 7.4, 17.78], [8.88, 5.92, 17.78], [5.92, 5.91, 19.89], [7.39, 7.4, 19.85], [7.4, 7.39, 21.97], [5.93, 5.9, 21.96], [5.97, 5.95, 24.13], [7.41, 7.38, 24.0], [1.48, 7.42, 35.9], [0.59, 4.75, 35.87], [2.36, 5.64, 34.05], [8.58, 6.53, 34.05], [1.47, 7.42, 32.14], [0.59, 4.75, 32.16], [2.37, 5.61, 30.26], [8.55, 6.52, 30.26], [1.47, 7.42, 28.51], [0.51, 4.74, 28.36], [2.31, 5.68, 26.68], [8.61, 6.58, 26.68], [3.26, 3.87, 35.9], [2.37, 1.2, 35.87], [4.14, 2.09, 34.05], [1.48, 2.98, 34.05], [3.25, 3.87, 32.14], [2.36, 1.2, 32.16], [4.17, 2.1, 30.25], [1.48, 2.98, 30.24], [3.26, 3.82, 28.35], [2.44, 1.22, 28.36], [4.18, 1.89, 26.4], [1.49, 2.98, 26.57], [6.81, 5.64, 35.9], [5.92, 2.98, 35.87], [7.69, 3.87, 34.05], [5.03, 4.75, 34.05], [6.8, 5.64, 32.14], [5.91, 2.98, 32.16], [7.66, 3.86, 30.25], [5.03, 4.73, 30.25], [6.75, 5.64, 28.35], [5.92, 2.98, 28.22], [7.64, 4.05, 26.39], [4.83, 4.7, 26.39], [8.58, 2.09, 35.9], [7.69, 8.3, 35.87], [0.59, 0.32, 34.05], [6.8, 1.2, 34.05], [8.58, 2.09, 32.14], [7.69, 8.3, 32.16], [0.58, 0.35, 30.26], [6.8, 1.23, 30.25], [8.58, 2.14, 28.35], [7.67, 8.38, 28.36], [0.65, 0.29, 26.68], [7.0, 1.25, 26.4], [5.03, 0.32, 35.9], [4.14, 6.53, 35.87], [5.91, 7.42, 34.05], [3.25, 8.3, 34.05], [5.03, 0.32, 32.14], [4.14, 6.53, 32.16], [5.92, 7.42, 30.24], [3.28, 8.31, 30.26], [5.08, 0.32, 28.35], [4.16, 6.45, 28.37], [5.91, 7.42, 26.57], [3.22, 8.24, 26.69]], "relaxed_positions_A": [[8.87, 8.88, 7.31], [1.48, 1.48, 7.3], [1.48, 1.48, 9.4], [8.87, 8.88, 9.42], [2.96, 2.96, 11.49], [1.48, 1.48, 11.51], [1.48, 1.48, 13.59], [0.0, 2.96, 13.59], [0.0, 0.0, 15.69], [1.48, 1.48, 15.69], [1.48, 1.48, 17.78], [2.96, 0.0, 17.78], [8.87, 0.0, 19.88], [1.48, 1.48, 19.88], [1.47, 1.48, 21.98], [8.86, 0.01, 21.97], [8.87, 8.83, 24.08], [1.46, 1.48, 24.05], [8.87, 2.96, 7.31], [1.48, 4.44, 7.3], [1.48, 4.44, 9.4], [8.87, 2.96, 9.42], [2.96, 5.92, 11.49], [1.48, 4.44, 11.51], [1.48, 4.44, 13.59], [0.0, 5.92, 13.59], [0.0, 2.96, 15.69], [1.48, 4.44, 15.69], [1.48, 4.44, 17.78], [2.96, 2.96, 17.78], [8.87, 2.96, 19.88], [1.48, 4.43, 19.88], [1.48, 4.44, 21.98], [8.86, 2.95, 21.99], [0.02, 2.92, 24.11], [1.49, 4.44, 24.05], [8.87, 5.92, 7.31], [1.48, 7.4, 7.3], [1.48, 7.4, 9.4], [8.87, 5.92, 9.42], [2.96, 8.88, 11.49], [1.48, 7.4, 11.51], [1.48, 7.4, 13.59], [0.0, 8.88, 13.59], [0.0, 5.92, 15.69], [1.48, 7.4, 15.69], [1.48, 7.4, 17.78], [2.96, 5.92, 17.78], [8.88, 5.91, 19.88], [1.48, 7.4, 19.88], [1.48, 7.4, 21.96], [8.87, 5.9, 21.97], [0.05, 5.91, 24.08], [1.48, 7.4, 23.98], [2.96, 8.88, 7.31], [4.44, 1.48, 7.3], [4.44, 1.48, 9.4], [2.96, 8.88, 9.42], [5.92, 2.96, 11.49], [4.44, 1.48, 11.51], [4.44, 1.48, 13.59], [2.96, 2.96, 13.59], [2.96, 0.0, 15.69], [4.44, 1.48, 15.69], [4.44, 1.48, 17.78], [5.92, 8.88, 17.78], [2.96, 0.0, 19.88], [4.44, 1.49, 19.88], [4.43, 1.49, 21.98], [2.97, 0.02, 21.97], [2.91, 0.01, 24.08], [4.41, 1.52, 24.15], [2.96, 2.96, 7.31], [4.44, 4.44, 7.3], [4.44, 4.44, 9.4], [2.96, 2.96, 9.42], [5.92, 5.92, 11.49], [4.44, 4.44, 11.51], [4.44, 4.44, 13.59], [2.96, 5.92, 13.59], [2.96, 2.96, 15.69], [4.44, 4.44, 15.69], [4.44, 4.44, 17.78], [5.92, 2.96, 17.78], [2.96, 2.96, 19.88], [4.44, 4.44, 19.88], [4.45, 4.45, 21.98], [2.97, 2.97, 21.99], [2.94, 3.0, 24.1], [4.48, 4.47, 24.15], [2.96, 5.92, 7.31], [4.44, 7.4, 7.3], [4.44, 7.4, 9.4], [2.96, 5.92, 9.42], [5.92, 8.88, 11.49], [4.44, 7.4, 11.51], [4.44, 7.4, 13.59], [2.96, 8.88, 13.59], [2.96, 5.92, 15.69], [4.44, 7.4, 15.69], [4.44, 7.4, 17.78], [5.92, 5.92, 17.78], [2.96, 5.92, 19.88], [4.44, 7.4, 19.88], [4.44, 7.4, 21.98], [2.98, 5.91, 21.97], [2.97, 5.97, 24.08], [4.44, 7.41, 24.05], [5.92, 8.88, 7.31], [7.4, 1.48, 7.3], [7.4, 1.48, 9.4], [5.92, 8.88, 9.42], [8.88, 2.96, 11.49], [7.4, 1.48, 11.51], [7.4, 1.48, 13.59], [5.92, 2.96, 13.59], [5.92, 0.0, 15.69], [7.4, 1.48, 15.69], [7.4, 1.48, 17.78], [8.88, 0.0, 17.78], [5.92, 0.0, 19.88], [7.39, 1.48, 19.88], [7.39, 1.47, 21.98], [5.91, 0.02, 21.99], [5.88, 8.86, 24.1], [7.36, 1.46, 24.15], [5.92, 2.96, 7.31], [7.4, 4.44, 7.3], [7.4, 4.44, 9.4], [5.92, 2.96, 9.42], [8.88, 5.92, 11.49], [7.4, 4.44, 11.51], [7.4, 4.44, 13.59], [5.92, 5.92, 13.59], [5.92, 2.96, 15.69], [7.4, 4.44, 15.69], [7.4, 4.44, 17.78], [8.88, 2.96, 17.78], [5.92, 2.96, 19.88], [7.4, 4.43, 19.88], [7.4, 4.43, 21.98], [5.92, 2.96, 22.02], [5.92, 2.96, 24.15], [7.42, 4.4, 24.15], [5.92, 5.92, 7.31], [7.4, 7.4, 7.3], [7.4, 7.4, 9.4], [5.92, 5.92, 9.42], [8.88, 8.88, 11.49], [7.4, 7.4, 11.51], [7.4, 7.4, 13.59], [5.92, 8.88, 13.59], [5.92, 5.92, 15.69], [7.4, 7.4, 15.69], [7.4, 7.4, 17.78], [8.88, 5.92, 17.78], [5.92, 5.92, 19.88], [7.39, 7.4, 19.88], [7.4, 7.39, 21.98], [5.93, 5.9, 21.99], [5.96, 5.94, 24.11], [7.4, 7.38, 24.05], [1.48, 7.42, 35.93], [0.59, 4.75, 35.89], [2.37, 5.64, 34.08], [8.58, 6.53, 34.08], [1.48, 7.42, 32.17], [0.59, 4.75, 32.19], [2.37, 5.6, 30.3], [8.54, 6.52, 30.3], [1.47, 7.42, 28.54], [0.54, 4.73, 28.45], [2.32, 5.69, 26.71], [8.62, 6.58, 26.71], [3.26, 3.86, 35.93], [2.37, 1.2, 35.89], [4.14, 2.09, 34.08], [1.48, 2.98, 34.08], [3.25, 3.87, 32.17], [2.36, 1.2, 32.19], [4.17, 2.1, 30.28], [1.48, 2.98, 30.28], [3.27, 3.82, 28.36], [2.41, 1.23, 28.45], [4.16, 1.91, 26.44], [1.48, 2.98, 26.59], [6.81, 5.64, 35.93], [5.92, 2.98, 35.89], [7.69, 3.87, 34.08], [5.03, 4.75, 34.08], [6.8, 5.64, 32.17], [5.92, 2.98, 32.19], [7.66, 3.85, 30.27], [5.04, 4.72, 30.27], [6.76, 5.63, 28.35], [5.92, 2.98, 28.26], [7.67, 4.04, 26.44], [4.85, 4.73, 26.44], [8.58, 2.09, 35.93], [7.69, 8.3, 35.89], [0.59, 0.31, 34.08], [6.81, 1.2, 34.08], [8.58, 2.09, 32.17], [7.69, 8.3, 32.19], [0.59, 0.36, 30.3], [6.79, 1.23, 30.27], [8.57, 2.13, 28.35], [7.67, 8.35, 28.44], [0.64, 0.27, 26.71], [6.98, 1.22, 26.44], [5.03, 0.31, 35.93], [4.14, 6.53, 35.89], [5.92, 7.42, 34.08], [3.25, 8.3, 34.08], [5.03, 0.32, 32.17], [4.14, 6.53, 32.19], [5.92, 7.42, 30.28], [3.29, 8.31, 30.3], [5.07, 0.33, 28.36], [4.16, 6.48, 28.45], [5.91, 7.41, 26.59], [3.21, 8.25, 26.71]], "largest_force_eV_per_A": 0.021}, "run_times": ["structure search with the learned potential PET-MAD and D3 (222 atoms): 340 s on 16 vCPUs (AMD EPYC).", "r²SCAN+rVV10 potentials and edges of a bulk crystal in our DFT code (2 atoms): 6 s on 16 vCPUs (Intel Xeon).", "HSE06 band edges of a bulk crystal in our DFT code (2 atoms): 4 s on 16 vCPUs (AMD EPYC).", "r²SCAN+rVV10 relaxation of a slab in our DFT code, 5 runs (60 to 222 atoms): 62 to 1,524 s each on 16 vCPUs (AMD EPYC, Intel Xeon).", "r²SCAN+rVV10 single point of a slab in our DFT code, 5 runs (60 to 222 atoms): 34 to 860 s each on 16 vCPUs (AMD EPYC, Intel Xeon)."]}